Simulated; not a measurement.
{"subject": "Diffusion of Cl along the Σ5 (310)[001] symmetric tilt boundary of W (bcc)", "series": ["Solutes and the host's own atoms diffusing along the Σ5 (310)[001] symmetric tilt boundary of W (bcc), in which the moving element changes", "Diffusion of Cl along grain boundaries of W (bcc), in which the boundary changes", "Diffusion of Cl along the Σ5 (310)[001] symmetric tilt boundary of metals, in which the host changes"], "method": "Plane-wave PAW r²SCAN in our DFT code, at a cutoff of 360 eV, with no spin–orbit coupling, zero-point energy, tunnelling or entropy. The periodic cell has 130 sites and one defect, 9.4 Å from its images. Its size is fixed, as are the atoms at its second boundary, 13.3 Å away. The perfect crystal's cell has 128 sites, and meshes that are about as dense. A learned potential proposed the defect's forms and the hops between them, some of several atoms at once, within about 4.5 Å of the boundary. An optimiser of ours then relaxed on r²SCAN's forces the forms that might be lowest, and the forms and saddles of the lowest routes, aiming at 0.03 eV/Å, on 5 k-points and with a Gaussian smearing of 0.25 eV. Those runs had no spin. Hops in which atoms pass from site to site in a ring round the cell were left out. Each relaxed hop was traced from end to end, in steps that move no atom by more than about 1 Å, so a short one may have no points but its ends and its top. No frequencies were calculated. Each energy is a single point on 26 k-points, with a search for lower electronic states, extrapolated from a smearing of 0.15 eV. There the program solves a few k-points and interpolates to the rest, and the search's trials take a coarser mesh. The other methods are such single points on r²SCAN's deciding structures, on 26 k-points, scaled to their own volume of W: PBEsol (390 eV, lengths × 0.9952) and RPBE (390 eV, lengths × 1.0091). Lengths, charges and moments are r²SCAN's. A route is a chain of hops that carries Cl on without end, at least partly along the named direction, and its migration barrier is its highest point over that defect's lowest form. A guest and its vacancy or extra atom travel together, within about half the cell's width, so routes on which they part are left out. Each activation energy counts from the lowest state in its own cell, so where the boundary binds the mover it can have a higher one than the crystal and still carry more. An activation energy adds the cost of forming that defect from the lowest state of Cl in the same cell, with the host's atoms taken from or given to the perfect crystal.", "known_errors": "In random cases without a gap, a second search, twice as hard and on another potential, changed the easiest direction's value by 0.03 eV on average (2% of the mean value), and by over 0.1 eV in 4 of 32, and the other direction's by 0.02 eV on average (1% of the mean value), and by over 0.1 eV in 3 of 32. In tests, mostly of metals' grain boundaries, a new search in a cell of about twice the area changed the easiest direction's value by 0.15 eV on average (8% of the mean value), and by over 0.1 eV in 7 of 12, and the other direction's by 0.13 eV on average (6% of the mean value), and by over 0.1 eV in 3 of 11. One ordered boundary or interface at 0 K isn't a real one, which is more disordered and has many routes.", "lab_check": "This sort missed its lab check, of activation energies in metals. Differences between guests in one metal were off by 0.41 eV, or 148% of their measured size. Differences between metals' self-diffusion were off by 0.50 eV, or 54% of their measured size. Most guests' measurements are of the triple product, which includes segregation, and were compared with the route's top over the guest in the perfect crystal. The median of three of our higher-energy boundaries stood for a polycrystal. Each was taken in its easiest direction, though a real polycrystal needs the harder ones too.", "clean_boundary": {"method": "r²SCAN", "crystal": "bcc", "sigma": 5, "disorientation_deg": 36.87, "energy_J_m2": 2.387, "excess_volume_A": 0.31, "work_of_separation_J_m2": 5.77, "roomiest_hole_radius_A": 2.23, "roomiest_hole_radius_in_the_bulk_A": 1.77, "repeat_in_coincidence_cells": 1, "found_by": "A search of 2,115 trials on interatomic potentials, ranked by the learned PET-MAD, varied the grains' slide, the boundary's number of atoms and its repeat, at the crystal's composition. r²SCAN relaxed the lowest candidates, and this is the lowest of those that ended soundly, or the simplest that ties with it."}, "in_the_perfect_crystal": [{"defect": "Cl on a site", "searched": {"PET-MAD": {"starts": 5, "forms": 1}, "r²SCAN": {"forms": 1}}, "forms": [{"form": "A", "Cl": {"neighbours_A": {"W": [2.47, 2.47, 2.47, 2.47, 2.69]}, "next_atom_beyond_those_A": 3.11, "Voronoi_volume_A3": 15.8, "from_the_nearest_W_site_A": 0.56, "Bader_charge_e": -0.8}, "over_the_lowest_form_eV": {"r²SCAN": 0.0}}], "lowest_form_over_the_lowest_state_of_Cl_here_eV": {"r²SCAN": 0.0, "PBEsol": 0.0, "RPBE": 0.0}}, {"defect": "Cl in place of W, with one W vacancy", "searched": {"PET-MAD": {"starts": 27, "forms": 11, "paths": 104}, "r²SCAN": {"forms": 2, "paths": 1}}, "forms": [{"form": "A", "Cl": {"neighbours_A": {"W": [2.64, 2.64, 2.64, 2.64, 2.64, 2.65]}, "next_atom_beyond_those_A": 3.46, "Voronoi_volume_A3": 19.5, "from_the_nearest_W_site_A": 1.37, "Bader_charge_e": -0.74}, "emptiest_W_site_before_it_was_emptied": {"neighbours_A": {"W": [2.74, 2.74, 2.74, 2.74, 2.74, 2.74, 2.74, 2.74, 3.17, 3.17, 3.17, 3.17, 3.17, 3.17]}, "next_atom_beyond_those_A": 4.48, "Voronoi_volume_A3": 15.9}, "nearest_atom_to_that_site_now_A": 1.37, "Cl_to_that_A": 1.37, "over_the_lowest_form_eV": {"r²SCAN": 0.0}}, {"form": "B", "Cl": {"neighbours_A": {"W": [2.43, 2.43, 2.48, 2.49, 2.62]}, "next_atom_beyond_those_A": 3.14, "Voronoi_volume_A3": 15.8, "from_the_nearest_W_site_A": 0.64, "Bader_charge_e": -0.81}, "emptiest_W_site_before_it_was_emptied": {"neighbours_A": {"W": [2.74, 2.74, 2.74, 2.74, 2.74, 2.74, 2.74, 2.74, 3.17, 3.17, 3.17, 3.17, 3.17, 3.17]}, "next_atom_beyond_those_A": 4.48, "Voronoi_volume_A3": 15.9}, "nearest_atom_to_that_site_now_A": 2.72, "Cl_to_that_A": 4.02, "over_the_lowest_form_eV": {"r²SCAN": 1.67}}], "lowest_form_over_the_lowest_state_of_Cl_here_eV": {"r²SCAN": 1.75, "PBEsol": 1.97, "RPBE": 1.64}, "main_hops": [{"hop": 1, "between_forms": ["A", "B"], "atoms_that_move_A": [["W", 2.74], ["Cl", 1.1]], "Cl_at_the_top": {"neighbours_A": {"W": [2.45, 2.48, 2.49, 2.52]}, "next_atom_beyond_those_A": 2.85, "Voronoi_volume_A3": 16.8, "Bader_charge_e": -0.78}, "top_over_its_two_ends_eV": {"r²SCAN": [2.94, 1.27]}, "top_over_the_lowest_form_eV": {"r²SCAN": 2.94}}], "lowest_route_in_any_direction": {"hops_in_a_repeat": 4, "repeat_A": 3.17, "highest_hop": 1, "migration_barrier_eV": {"r²SCAN": 2.94, "PBEsol": 2.6, "RPBE": 2.6}}}, {"defect": "Cl as an interstitial, or on a site beside an interstitial W atom", "searched": {"PET-MAD": {"starts": 34, "forms": 1, "paths": 37}, "r²SCAN": {"forms": 1, "paths": 1}}, "forms": [{"form": "A", "Cl": {"neighbours_A": {"W": [2.15, 2.15, 2.15, 2.16]}, "next_atom_beyond_those_A": 2.84, "Voronoi_volume_A3": 12.2, "from_the_nearest_W_site_A": 1.74, "Bader_charge_e": -1.09}, "over_the_lowest_form_eV": {"r²SCAN": 0.0}}], "lowest_form_over_the_lowest_state_of_Cl_here_eV": {"r²SCAN": 3.86, "PBEsol": 3.94, "RPBE": 3.78}, "main_hops": [{"hop": 1, "between_forms": ["A", "A"], "atoms_that_move_A": [["Cl", 1.12]], "Cl_at_the_top": {"neighbours_A": {"W": [2.13, 2.13, 2.15, 2.39, 2.41]}, "next_atom_beyond_those_A": 2.93, "Voronoi_volume_A3": 12.5, "Bader_charge_e": -1.08}, "top_over_its_two_ends_eV": {"r²SCAN": [0.11, 0.11]}, "top_over_the_lowest_form_eV": {"r²SCAN": 0.11}}], "lowest_route_in_any_direction": {"hops_in_a_repeat": 4, "repeat_A": 3.17, "highest_hop": 1, "migration_barrier_eV": {"r²SCAN": 0.11, "PBEsol": 0.08, "RPBE": 0.09}}}], "at_the_boundary": [{"defect": "Cl on a site", "searched": {"PET-MAD": {"starts": 21, "forms": 5}, "r²SCAN": {"forms": 3}}, "forms": [{"form": "A", "Cl": {"height_A": 0.9, "neighbours_A": {"W": [2.35, 2.36, 2.38, 2.39]}, "next_atom_beyond_those_A": 3.23, "Voronoi_volume_A3": 17.4, "from_the_nearest_W_site_A": 0.95, "Bader_charge_e": -0.8}, "over_the_lowest_form_eV": {"r²SCAN": 0.0}}], "lowest_form_over_the_lowest_state_of_Cl_here_eV": {"r²SCAN": 0.0, "PBEsol": 0.0, "RPBE": 0.0}}, {"defect": "Cl in place of W, with one W vacancy", "not_calculated": "The learned potential put this defect's forms, and any routes that it found, over 1 eV above another's."}, {"defect": "Cl as an interstitial, or on a site beside an interstitial W atom", "searched": {"PET-MAD": {"starts": 148, "forms": 39, "paths": 44}, "r²SCAN": {"forms": 3, "paths": 4, "further_tops_looked_at": 1}}, "forms": [{"form": "A", "Cl": {"height_A": 0.0, "neighbours_A": {"W": [2.38, 2.39, 2.39, 2.39, 2.43, 2.44, 2.87, 2.87]}, "next_atom_beyond_those_A": 3.64, "Voronoi_volume_A3": 13.2, "from_the_nearest_W_site_A": 2.11, "Bader_charge_e": -1.07}, "over_the_lowest_form_eV": {"r²SCAN": 0.0}}, {"form": "B", "Cl": {"height_A": 1.02, "neighbours_A": {"W": [2.34, 2.4, 2.42, 2.5, 2.52, 2.52, 2.85]}, "next_atom_beyond_those_A": 3.24, "Voronoi_volume_A3": 14.4, "from_the_nearest_W_site_A": 1.38, "Bader_charge_e": -0.98}, "host_atoms_well_off_their_sites": 1, "over_the_lowest_form_eV": {"r²SCAN": 0.56}}], "lowest_form_over_the_lowest_state_of_Cl_here_eV": {"r²SCAN": 0.42, "PBEsol": 0.29, "RPBE": 0.52}, "main_hops": [{"hop": 1, "between_forms": ["A", "B"], "atoms_that_move_A": [["Cl", 2.9], ["W", 1.18]], "Cl_at_the_top": {"height_A": 0.43, "neighbours_A": {"W": [2.19, 2.24, 2.26, 2.51, 2.59, 2.66]}, "next_atom_beyond_those_A": 2.97, "Voronoi_volume_A3": 13.7, "Bader_charge_e": -1.04}, "top_over_its_two_ends_eV": {"r²SCAN": [1.06, 0.5]}, "top_over_the_lowest_form_eV": {"r²SCAN": 1.06}}], "lowest_route_along_[001]": {"hops_in_a_repeat": 3, "repeat_A": {"[001]": 1.58, "[1-30]": 5.01}, "highest_hop": 1, "migration_barrier_eV": {"r²SCAN": 1.06, "PBEsol": 1.0, "RPBE": 0.92}}, "lowest_route_along_[1-30]": {"hops_in_a_repeat": 3, "repeat_A": {"[001]": 1.58, "[1-30]": 5.01}, "highest_hop": 1, "migration_barrier_eV": {"r²SCAN": 1.06, "PBEsol": 1.0, "RPBE": 0.92}}}], "result": {"in the perfect crystal": {"carried_in_r²SCAN_by": "Cl as an interstitial, or on a site beside an interstitial W atom", "activation_energy_eV": {"r²SCAN": 3.98, "PBEsol": 4.02, "RPBE": 3.87}}, "along [001]": {"carried_in_r²SCAN_by": "Cl as an interstitial, or on a site beside an interstitial W atom", "activation_energy_eV": {"r²SCAN": 1.48, "PBEsol": 1.3, "RPBE": 1.44}}, "along [1-30]": {"carried_in_r²SCAN_by": "Cl as an interstitial, or on a site beside an interstitial W atom", "activation_energy_eV": {"r²SCAN": 1.48, "PBEsol": 1.3, "RPBE": 1.44}}, "segregation_energy_eV_negative_if_bound": {"r²SCAN": -2.34, "PBEsol": -2.03, "RPBE": -2.06}, "easiest_top_over_the_lowest_state_in_the_perfect_crystal_eV": {"r²SCAN": -0.86, "PBEsol": -0.74, "RPBE": -0.62}, "easiest_direction_less_the_perfect_crystal_eV": {"r²SCAN": -2.5, "PBEsol": -2.73, "RPBE": -2.43}, "agreement": "The methods agree on the sign. In r²SCAN, PBEsol and RPBE the activation energy is lower along the boundary. They span 0.30 eV, or 11% of the largest.", "with_the_segregation_energy_counted": {"about": "That difference plus the segregation energy is the change in the activation energy of the flux of Cl, while it's dilute and in equilibrium with the perfect crystal. A strongly bound one soon fills its sites, and then gains less.", "easiest_direction_less_the_perfect_crystal_eV": {"r²SCAN": -4.83, "PBEsol": -4.76, "RPBE": -4.49}, "agreement": "The methods agree on the sign. In r²SCAN, PBEsol and RPBE that flux has a lower activation energy along the boundary. They span 0.34 eV, or 7% of the largest."}, "second_code": "On the same structures and the relaxations' k-points, r²SCAN gives the easiest route a migration barrier of 1.06 eV in our DFT code and 1.07 eV in VASP, 0% apart.", "log10_rates": {"about": "The common logarithm of (kT/h) exp(−E/kT), per second, with that activation energy as E. The prefactor is assumed, and entropies and correlation are left out, so it may be off by a few powers of ten.", "at_100_C": {"easiest direction": {"r²SCAN": -7.1, "PBEsol": -4.7, "RPBE": -6.6, "spread": 2.4}, "perfect crystal": {"r²SCAN": -40.9, "PBEsol": -41.4, "RPBE": -39.4, "spread": 2.0}}, "at_400_C": {"easiest direction": {"r²SCAN": 2.1, "PBEsol": 3.4, "RPBE": 2.4, "spread": 1.3}, "perfect crystal": {"r²SCAN": -16.7, "PBEsol": -17.0, "RPBE": -15.8, "spread": 1.2}}}}, "structures": {"of": "Cl as an interstitial, or on a site beside an interstitial W atom, at the boundary, relaxed in r²SCAN", "cell_A": [[7.9225, 5.0106, 0.0], [-7.9225, 5.0106, 0.0], [0.0, 0.0, 26.6772]], "boundary_at_z_A": 13.34, "symbols": "W W W W W W W W W W W W W W W W W W W W W W W W W W W W W W W W W W W W W W W W W W W W W W W W W W W W W W W W W W W W W W W W W W W W W W W W W W W W W W W W W W W W W W W W W W W W W W W W W W W W W W W W W W W W W W W W W W W W W W W W W W W W W W W W W W Cl", "lowest_form_A": [[-1.58, 9.49, 0.0], [-1.21, 6.52, 1.23], [-1.96, 6.52, 25.45], [1.58, 9.49, 0.0], [1.96, 6.52, 1.23], [1.21, 6.52, 25.45], [3.17, 4.48, 0.0], [3.54, 1.51, 1.23], [2.8, 1.51, 25.45], [4.75, 9.49, 0.0], [5.13, 6.52, 1.23], [4.38, 6.52, 25.45], [7.92, 9.49, 0.0], [8.3, 6.52, 1.23], [7.55, 6.52, 25.45], [-2.87, 8.52, 2.14], [-2.86, 5.5, 3.15], [-1.27, 7.52, 4.16], [-2.86, 9.52, 5.14], [-2.86, 6.51, 6.14], [-1.27, 8.52, 7.14], [-4.44, 5.5, 8.13], [-2.85, 7.5, 9.12], [-1.28, 9.52, 10.15], [-1.27, 6.51, 11.14], [-2.76, 8.57, 12.06], [-2.85, 5.51, 13.19], [-3.47, 8.57, 14.62], [-1.87, 6.48, 15.54], [-1.9, 9.53, 16.54], [-3.48, 7.51, 17.55], [-1.9, 5.51, 18.54], [-1.9, 8.52, 19.53], [-3.48, 6.51, 20.54], [-0.31, 9.52, 21.53], [-1.9, 7.52, 22.52], [-3.48, 5.5, 23.53], [-3.47, 8.52, 24.54], [0.3, 8.52, 2.14], [0.31, 5.5, 3.15], [1.89, 7.52, 4.16], [0.31, 9.52, 5.14], [0.31, 6.51, 6.14], [1.9, 8.52, 7.15], [-1.27, 5.51, 8.14], [0.31, 7.5, 9.12], [1.9, 9.52, 10.16], [1.9, 6.51, 11.16], [0.36, 8.5, 12.08], [0.05, 5.59, 13.31], [-0.4, 8.49, 14.57], [1.28, 6.52, 15.51], [1.25, 9.51, 16.54], [-0.32, 7.5, 17.55], [1.27, 5.51, 18.53], [1.27, 8.51, 19.53], [-0.31, 6.51, 20.54], [2.86, 9.52, 21.53], [1.27, 7.52, 22.52], [-0.31, 5.5, 23.53], [-0.3, 8.52, 24.54], [1.88, 3.51, 2.14], [1.89, 0.49, 3.15], [3.48, 2.51, 4.16], [1.89, 4.51, 5.14], [1.9, 1.5, 6.14], [3.48, 3.51, 7.15], [0.31, 0.5, 8.13], [1.89, 2.5, 9.12], [3.48, 4.53, 10.14], [3.49, 1.45, 11.02], [1.89, 3.56, 12.06], [1.27, 0.5, 13.48], [1.18, 3.56, 14.62], [2.85, 1.45, 15.65], [2.86, 4.53, 16.54], [1.27, 2.49, 17.56], [2.86, 0.49, 18.55], [2.86, 3.51, 19.53], [1.27, 1.5, 20.54], [4.44, 4.51, 21.53], [2.86, 2.51, 22.52], [1.27, 0.49, 23.53], [1.28, 3.51, 24.54], [3.47, 8.52, 2.14], [3.48, 5.5, 3.15], [5.06, 7.52, 4.16], [3.48, 9.52, 5.14], [3.48, 6.51, 6.14], [5.07, 8.51, 7.15], [1.9, 5.51, 8.14], [3.48, 7.5, 9.13], [5.08, 9.51, 10.14], [5.06, 6.52, 11.17], [3.55, 8.51, 12.1], [3.17, 5.57, 13.34], [2.78, 8.51, 14.58], [4.43, 6.51, 15.52], [4.44, 9.52, 16.52], [2.85, 7.5, 17.55], [4.44, 5.51, 18.54], [4.44, 8.52, 19.52], [2.86, 6.51, 20.54], [6.03, 9.52, 21.53], [4.44, 7.52, 22.52], [2.86, 5.5, 23.52], [2.87, 8.52, 24.54], [6.64, 8.52, 2.14], [6.65, 5.5, 3.15], [8.23, 7.52, 4.16], [6.64, 9.52, 5.14], [6.65, 6.51, 6.14], [8.23, 8.52, 7.15], [5.07, 5.51, 8.14], [6.65, 7.5, 9.13], [8.23, 9.53, 10.14], [8.21, 6.48, 11.13], [6.74, 8.49, 12.11], [6.29, 5.59, 13.36], [5.98, 8.5, 14.6], [7.6, 6.51, 15.54], [7.62, 9.52, 16.53], [6.03, 7.5, 17.55], [7.61, 5.5, 18.54], [7.6, 8.52, 19.53], [6.03, 6.51, 20.54], [9.2, 9.52, 21.53], [7.61, 7.52, 22.52], [6.03, 5.5, 23.53], [6.04, 8.52, 24.54], [3.16, 1.93, 13.34]], "top_of_the_easiest_route_A": [[-1.58, 9.49, 0.0], [-1.21, 6.52, 1.23], [-1.96, 6.52, 25.45], [1.58, 9.49, 0.0], [1.96, 6.52, 1.23], [1.21, 6.52, 25.45], [3.17, 4.48, 0.0], [3.54, 1.51, 1.23], [2.8, 1.51, 25.45], [4.75, 9.49, 0.0], [5.13, 6.52, 1.23], [4.38, 6.52, 25.45], [7.92, 9.49, 0.0], [8.3, 6.52, 1.23], [7.55, 6.52, 25.45], [-2.88, 8.52, 2.14], [-2.88, 5.49, 3.15], [-1.3, 7.51, 4.16], [-2.9, 9.51, 5.14], [-2.91, 6.5, 6.14], [-1.32, 8.5, 7.15], [-4.51, 5.5, 8.15], [-2.92, 7.49, 9.17], [-1.3, 9.48, 10.14], [-1.31, 6.41, 11.11], [-2.4, 8.4, 12.21], [-3.2, 5.47, 13.36], [-3.32, 8.56, 14.78], [-1.8, 6.5, 15.5], [-1.8, 9.57, 16.6], [-3.41, 7.52, 17.56], [-1.84, 5.52, 18.53], [-1.84, 8.53, 19.54], [-3.43, 6.52, 20.54], [-0.27, 9.53, 21.54], [-1.87, 7.53, 22.52], [-3.46, 5.5, 23.53], [-3.46, 8.53, 24.54], [0.29, 8.52, 2.14], [0.29, 5.49, 3.15], [1.87, 7.51, 4.16], [0.27, 9.51, 5.14], [0.27, 6.5, 6.13], [1.85, 8.5, 7.14], [-1.36, 5.5, 8.1], [0.27, 7.48, 9.11], [1.84, 9.51, 10.14], [1.81, 6.44, 11.09], [0.41, 8.44, 12.13], [-0.06, 5.54, 13.37], [-0.3, 8.56, 14.62], [1.34, 6.53, 15.49], [1.34, 9.55, 16.54], [-0.25, 7.52, 17.55], [1.32, 5.53, 18.53], [1.32, 8.53, 19.53], [-0.27, 6.52, 20.54], [2.9, 9.53, 21.53], [1.3, 7.53, 22.52], [-0.29, 5.5, 23.53], [-0.29, 8.53, 24.54], [1.87, 3.51, 2.13], [1.87, 0.48, 3.15], [3.45, 2.5, 4.16], [1.86, 4.49, 5.14], [1.85, 1.48, 6.14], [3.43, 3.48, 7.15], [0.26, 0.48, 8.14], [1.82, 2.48, 9.13], [3.42, 4.48, 10.13], [3.37, 1.49, 11.18], [1.41, 3.55, 11.94], [1.56, 0.53, 13.34], [1.35, 3.48, 14.64], [2.95, 1.49, 15.54], [2.92, 4.54, 16.57], [1.34, 2.51, 17.57], [2.92, 0.51, 18.54], [2.91, 3.52, 19.54], [1.32, 1.51, 20.55], [4.48, 4.52, 21.54], [2.89, 2.52, 22.52], [1.29, 0.49, 23.53], [1.3, 3.52, 24.54], [3.46, 8.52, 2.14], [3.46, 5.49, 3.15], [5.03, 7.51, 4.16], [3.44, 9.51, 5.15], [3.44, 6.49, 6.14], [5.01, 8.5, 7.14], [1.85, 5.48, 8.12], [3.42, 7.48, 9.13], [4.96, 9.5, 10.14], [4.98, 6.44, 11.17], [3.45, 8.46, 12.08], [3.09, 5.86, 13.4], [2.87, 8.52, 14.6], [4.52, 6.53, 15.56], [4.52, 9.55, 16.54], [2.91, 7.53, 17.55], [4.5, 5.53, 18.56], [4.49, 8.53, 19.53], [2.9, 6.53, 20.54], [6.06, 9.53, 21.53], [4.47, 7.53, 22.52], [2.88, 5.5, 23.53], [2.88, 8.53, 24.54], [6.62, 8.52, 2.13], [6.63, 5.49, 3.15], [8.2, 7.51, 4.16], [6.61, 9.51, 5.14], [6.6, 6.49, 6.14], [8.18, 8.49, 7.12], [5.0, 5.48, 8.15], [6.56, 7.46, 9.12], [8.08, 9.52, 10.01], [8.1, 6.43, 11.15], [6.56, 8.49, 12.06], [6.37, 5.66, 13.4], [6.02, 8.51, 14.59], [7.71, 6.54, 15.53], [7.68, 9.54, 16.52], [6.09, 7.53, 17.56], [7.68, 5.53, 18.55], [7.66, 8.54, 19.53], [6.07, 6.53, 20.55], [9.23, 9.53, 21.53], [7.64, 7.53, 22.52], [6.05, 5.5, 23.53], [6.05, 8.53, 24.54], [3.37, 3.41, 12.91]]}, "run_times": ["search for forms and paths on the learned potential PET-MAD, 15 runs (127 to 131 atoms): 2 to 933 s each on 8 vCPUs (AMD EPYC, Intel Xeon).", "search for forms and paths on the learned potential PET-MAD, 3 runs (129 to 131 atoms): 2 to 3,410 s each on 16 vCPUs (AMD EPYC, Intel Xeon).", "force constants on the learned potential PET-MAD, from which DFT's optimiser starts, 4 runs (130 to 131 atoms): 34 to 72 s each on 8 vCPUs (AMD EPYC, Intel Xeon).", "r²SCAN relaxations of forms, paths and saddles in our DFT code, 5 runs (130 to 131 atoms): 19 to 160 s each on one H100.", "r²SCAN single point, with a search for lower electronic states, in our DFT code, 6 runs (127 to 131 atoms): 34 to 40 s each on one H100.", "PBEsol stresses of the perfect crystal, for its lattice, in our DFT code (1 atoms): 4 s on 16 vCPUs (AMD EPYC).", "PBEsol single point, with a search for lower electronic states, in our DFT code, 5 runs (128 to 131 atoms): 17 to 27 s each on one H100.", "RPBE stresses of the perfect crystal, for its lattice, in our DFT code (1 atoms): 5 s on 16 vCPUs (AMD EPYC).", "RPBE single point, with a search for lower electronic states, in our DFT code, 5 runs (129 to 131 atoms): 19 to 30 s each on one H100.", "r²SCAN relaxations of forms, paths and saddles in our DFT code, 6 runs (127 to 129 atoms): 148 to 515 s each on 8 vCPUs (AMD EPYC).", "r²SCAN single point, with a search for lower electronic states, in our DFT code, 3 runs (127 to 128 atoms): 29 to 37 s each on one H200.", "RPBE single point, with a search for lower electronic states, in our DFT code, 4 runs (127 to 129 atoms): 17 to 20 s each on one H200.", "PBEsol single point, with a search for lower electronic states, in our DFT code, 4 runs (127 to 129 atoms): 14 to 19 s each on one H200.", "r²SCAN single point, with a search for lower electronic states, in our DFT code, 3 runs (128 to 129 atoms): 262 to 269 s each on 16 vCPUs (AMD EPYC).", "PBEsol single point, with a search for lower electronic states, in our DFT code (128 atoms): 101 s on 16 vCPUs (AMD EPYC).", "RPBE single point, with a search for lower electronic states, in our DFT code (128 atoms): 89 s on 16 vCPUs (AMD EPYC)."]}